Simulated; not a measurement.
{"title": "Ordered monolayers of R–PO(OH)₂ (R = octyl) on bare tetragonal W₂N(001), of the β-Mo₂N type, with an N-rich top layer", "method": "Plane-wave PAW DFT in VASP 6.6.1, at 0 K with no vibrations. rev-vdW-DF2 relaxed the structures, and r²SCAN+rVV10, optB88-vdW and BEEF-vdW are single points on those. The three vdW-DFs use VASP's recommended PAW datasets at 500 eV, and r²SCAN+rVV10 harder ones at 600 eV. The single points have real-space projectors, a dipole correction and on a metal a finer mesh of k-points than the relaxations. Smearing is Gaussian, of 0.15 eV on a metal and otherwise 0.03, and energies are extrapolated to none. At each density, rigid molecules with extended chains were packed from random starts, the learned potential PET-MAD-S with D3 relaxed and varied the best of those, and DFT relaxed the lowest few. The free molecule is the lowest of up to four conformers, with its chain extended. A second search on the potential began from the lowest arrangements of the heads and their protons that it had found with ethyl tails.", "known_errors": "This kind of calculation missed our marks against measured monolayers, each of which was compared at its measured density, or else at the one with the lowest energy per molecule. For 33 layers the change of work function was off by 0.5 to 0.6 eV (69 to 87%, by the functional), mostly too negative, which is about as poor as guessing one value. Only 8 of those were measured from a clean face, and there rev-vdW-DF2 was off by 0.4 eV (56%). The tilts of 22 were off by 23° (109%), mostly too large. The thicknesses of 13 were off by 18%, and the densities of 18 by 19%, both mostly too small. The energies are unchecked. A second, harder search of 55 random layers found a packing over 0.1 eV lower for 3 of them, by up to 0.3 eV (16%). It moved their changes of work function, which depend strongly on the packing, by about 0.14 eV (12%) on average, and by up to 1.6 eV. Finer k-points moved 16 layers' energies by at most 0.02 eV (0.3% on average). The layer is a perfect crystal with at most three molecules in its cell, on a flat face. So small a cell can space the heads unevenly, which overstates a layer's crowding. A real layer has disordered chains, domains and pinholes, and may rebuild the face, as thiolates do on Cu, Ag and Au by binding adatoms. The search started from the stated form of the head, with acidic protons free to move, so another form may be lower. No barrier to forming the layer, or to its falling apart, was calculated. The energies leave out the entropy that a gas loses on binding, and any solvent, so they don't by themselves say which density forms. ", "face": {"name": "bare tetragonal W₂N(001), of the β-Mo₂N type, with an N-rich top layer", "made": "The slab was cut from the bulk crystal, with 4 atomic layers. The lowest 2 are held at the bulk's places. A wide search with a learned potential then found this form, in which the second layer's N have moved up into the top one. In rev-vdW-DF2, in our DFT code and a larger cell, it's 2.9 eV per nm² lower than the relaxed cut. It keeps the lattice constants of r²SCAN+rVV10, and was relaxed again in each layer's own cell.", "caveat": "This ordered crystal is a model of the cubic phase, whose N atoms are disordered. In r²SCAN+rVV10 this slab can have weak magnetic moments, which may be an artefact of the functional. The values here are with no spin. A layer may bind the face as it was cut so much more strongly as to undo this form, which the search didn't try."}, "molecule": {"formula": "C₈H₁₉O₃P", "smiles": "OP(=O)(O)CCCCCCCC", "R": "octyl"}, "equation": "R–PO(OH)₂ → RPO₃H* + ½ H₂", "notation": "* marks what is on the face, and a negative energy is downhill from the clean face and the gas. A tilt is from the face's normal, and the thickness runs from the clean face's highest atom to each molecule's highest, both other than H, and is averaged over the cell's molecules. The change of work function is that of the vacuum level over the face, against that under the slab.", "layers": [{"molecules_per_nm²": 3.64, "area_per_molecule_Å²": 27.5, "molecules_in_the_cell": 2, "k_points": "5×7", "energy_of_the_equation_per_molecule_eV": {"rev-vdW-DF2": -3.79, "r²SCAN+rVV10": -4.14, "optB88-vdW": -4.14, "BEEF-vdW": -3.23}, "energy_per_area_in_rev-vdW-DF2_eV_per_nm²": -13.8, "change_of_work_function_eV": {"rev-vdW-DF2": -0.8, "r²SCAN+rVV10": -0.63, "optB88-vdW": -0.76, "BEEF-vdW": -0.69}, "work_function_of_the_clean_slab_eV": {"rev-vdW-DF2": 4.02, "r²SCAN+rVV10": 3.65, "optB88-vdW": 4.02, "BEEF-vdW": 3.97}, "tilt_of_each_tail_degrees": [52, 46], "thickness_Å": 9.9, "gauche_bonds_within_the_cell's_tails": 0, "each_molecule's_bonds_to_the_face_Å": ["O–W 2.11, O–W 2.18", "O–W 2.11, O–W 2.23"], "packings_relaxed_with_the_potential": 236, "DFT's_other_packings_above_it_eV_per_molecule": [0.0, 0.06, 0.07]}], "structure_of_one_layer": {"molecules_per_nm²": 3.64, "cell_Å": [[-3.026, 9.077, 0.0], [-6.051, 0.0, 0.0], [0.0, 0.0, 42.0]], "atoms_Å": ["W -6.05 3.03 1.00 held", "N -1.51 1.51 1.14 held", "W 0.00 0.00 1.29 held", "W -4.54 1.51 2.96 held", "N -3.03 0.00 3.10 held", "W -7.56 7.56 3.25 held", "W -6.07 -0.01 5.09", "W -2.97 6.03 5.17", "W -7.56 7.63 7.03", "W -4.51 7.45 6.98", "N -3.13 3.02 7.17", "N -2.96 6.03 7.30", "W -3.03 -0.00 1.00 held", "N -7.56 7.56 1.14 held", "W -6.05 6.05 1.29 held", "W -4.54 7.56 2.96 held", "N -3.03 6.05 3.10 held", "W -4.54 4.54 3.25 held", "W -6.05 6.04 5.10", "W -5.99 2.98 5.18", "W -4.53 4.62 7.00", "W -7.56 4.44 7.01", "N -6.15 -0.02 7.17", "N -5.92 3.03 7.27", "W -3.03 6.05 1.00 held", "N -4.54 4.54 1.14 held", "W -3.03 3.03 1.29 held", "W -1.51 4.54 2.96 held", "N -6.05 3.03 3.10 held", "W -1.51 1.51 3.25 held", "W -3.06 3.00 5.10", "W -3.00 -0.00 5.18", "W -1.50 1.62 7.03", "W -4.52 1.38 7.04", "N -6.10 6.04 7.20", "N -5.91 9.04 7.27", "O -7.56 1.78 9.21", "P -7.31 3.14 9.94", "O -7.65 4.38 9.12", "O -5.79 3.17 10.39", "C -8.36 3.19 11.40", "C -8.57 4.59 12.00", "C -9.73 4.58 12.99", "C -10.06 5.96 13.57", "C -11.25 5.92 14.53", "C -11.59 7.26 15.18", "C -12.80 7.18 16.11", "C -13.16 8.51 16.77", "H -5.26 2.41 9.94", "H -7.97 2.47 12.15", "H -9.32 2.80 11.05", "H -8.79 5.29 11.18", "H -7.64 4.95 12.48", "H -9.52 3.88 13.82", "H -10.63 4.19 12.48", "H -10.29 6.66 12.74", "H -9.18 6.37 14.09", "H -12.14 5.54 13.99", "H -11.05 5.17 15.33", "H -10.71 7.63 15.74", "H -11.79 8.01 14.39", "H -12.60 6.42 16.89", "H -13.67 6.80 15.54", "H -14.05 8.42 17.40", "H -13.35 9.29 16.02", "H -12.33 8.87 17.41", "O -7.60 7.70 9.14", "P -7.28 8.93 9.99", "O -7.58 10.28 9.26", "O -5.76 8.96 10.46", "C -8.24 8.75 11.50", "C -8.08 9.84 12.57", "C -9.19 9.79 13.61", "C -9.29 11.06 14.46", "C -10.50 11.06 15.40", "C -10.70 12.39 16.13", "C -11.97 12.41 17.00", "C -12.20 13.75 17.69", "H -5.22 9.67 9.96", "H -7.99 7.75 11.89", "H -9.30 8.69 11.16", "H -8.10 10.84 12.10", "H -7.09 9.74 13.05", "H -9.07 8.90 14.27", "H -10.16 9.63 13.09", "H -9.35 11.93 13.78", "H -8.36 11.20 15.04", "H -11.41 10.84 14.81", "H -10.41 10.24 16.13", "H -9.82 12.60 16.77", "H -10.75 13.21 15.40", "H -11.91 11.60 17.75", "H -12.84 12.17 16.36", "H -13.12 13.73 18.30", "H -12.30 14.57 16.96", "H -11.37 14.00 18.37"]}, "run_times": ["rev-vdW-DF2 relaxation of a molecule in VASP, with the learned potential PET-MAD-S choosing the steps, 4 runs (31 atoms): 406 to 775 s each on 32 vCPUs (AMD EPYC).", "single points of a molecule in VASP, in rev-vdW-DF2, optB88-vdW, BEEF-vdW (31 atoms): 419 s on 32 vCPUs (AMD EPYC).", "single points of a molecule in VASP, in r²SCAN+rVV10 (31 atoms): 472 s on 32 vCPUs (AMD EPYC).", "rev-vdW-DF2 relaxation of a molecule in VASP, with the learned potential PET-MAD-S choosing the steps (2 atoms): 160 s on 8 vCPUs (AMD EPYC).", "single points of a molecule in VASP, in rev-vdW-DF2, optB88-vdW, BEEF-vdW (2 atoms): 206 s on 8 vCPUs (AMD EPYC).", "single points of a molecule in VASP, in r²SCAN+rVV10 (2 atoms): 183 s on 8 vCPUs (AMD EPYC).", "search over packings with the learned potential PET-MAD-S and D3, 6 runs (60 to 96 atoms): 462 to 1,567 s each on 32 vCPUs (AMD EPYC, Intel Xeon).", "rev-vdW-DF2 relaxation in VASP, with the learned potential PET-MAD-S choosing the steps, 4 runs (96 atoms): 2,253 to 4,337 s each on 32 vCPUs (AMD EPYC).", "rev-vdW-DF2 relaxation in VASP, with the learned potential PET-MAD-S choosing the steps, 2 runs (36 atoms): 3,456 to 4,211 s each on 16 vCPUs (AMD EPYC).", "single points in VASP, in rev-vdW-DF2, optB88-vdW, BEEF-vdW (96 atoms): 3,730 s on 32 vCPUs (Intel Xeon).", "single points in VASP, in r²SCAN+rVV10, 2 runs (36 to 96 atoms): 4,356 to 8,178 s each on 32 vCPUs (AMD EPYC).", "single points in VASP, in rev-vdW-DF2, with spin (96 atoms): 1,319 s on 32 vCPUs (AMD EPYC).", "single points in VASP, in rev-vdW-DF2, optB88-vdW, BEEF-vdW (36 atoms): 5,066 s on 16 vCPUs (AMD EPYC)."]}